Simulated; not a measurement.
{"formula": "Pd2Ag5Ga", "space_group": "Pbam", "property": "plasma frequency and Fermi velocity", "method": {"name": "r²SCAN", "program": "The DFT code and BoltzTraP2 26.3.1", "known_error": "In our tests on 28 metals, its plasma frequencies missed the measured ones by 13% in the median and were mostly too high, most of all in the magnets Fe and FeSn, at 1.7 and 2.6 times the measured."}, "notes": ["BoltzTraP2 interpolated the bands from 2448 irreducible k-points. The sums over the Fermi surface are at 300 K, without spin–orbit coupling. The plasma frequency is Drude's, unscreened. All electrons are taken to have one mean free path λ, which isn't calculated. Correlations that make electrons heavier are left out."], "structure": {"cell": {"a": 5.726, "b": 11.39, "c": 4.005}, "sites": [["Pd", "4g", 0.189, 0.3943, 0], ["Ag", "2b", 0, 0, 0.5], ["Ag", "4g", 0.1967, 0.1361, 0], ["Ag", "4h", 0.0572, 0.7496, 0.5], ["Ga", "2d", 0, 0.5, 0.5]], "relaxed_in": "r²SCAN", "starting_structure": "a guess, made by putting other elements into a known structure and scaling its cell"}, "values": {"plasma_frequency_eV": 4.95, "rms_fermi_velocity_1e5_m_per_s": 7.12, "resistivity_times_mean_free_path_1e-16_ohm_m2": 15.7, "lowest_plasma_frequency_eV": 4.29, "highest_plasma_frequency_eV": 5.64, "resistivity_times_mean_free_path_along_best_axis_1e-16_ohm_m2": 12.5, "resistivity_times_mean_free_path_along_worst_axis_1e-16_ohm_m2": 19.5}, "ground_state": {"method": "r²SCAN", "program": "dft", "energy_above_hull_meV_per_atom": 73, "magnetic_order": "none"}, "notes_on_the_results": {"notes": ["The plasma frequency is 5.64 eV along c, 4.84 along b and 4.29 along a, with a root mean square of 4.95. On their own k-mesh, these sums have 0.30 states per eV and atom at the Fermi level.", "The resistivity times λ is 12.5 × 10⁻¹⁶ Ω m² along c, 16.7 along b and 19.5 along a, with a harmonic mean of 15.7."]}, "run_times": {"this_property": ["r²SCAN single point with band energies, 14 runs (16 atoms, 180 k-points): from 22 s (bands at 64 k-points) to 90 s (bands at 320 k-points) on 16 vCPUs (Intel Xeon), summing to 13 min.", "BoltzTraP2, band interpolation and Boltzmann transport, 5 runs (16 atoms, 7 bands): from 8 s (64 irreducible k-points) to 36 s (2,448 irreducible k-points) on 4 vCPUs (Intel Xeon), summing to 77 s.", "Together these used 3.5 vCPU-hours."]}}